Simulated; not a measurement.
{"material": "Pm-3m Ba₃SnO(100) on I4/mmm KrF₂(101)", "family": "metals on semiconductors and insulators", "design": {"substrate": "KrF2", "film": "Ba3SnO", "fit": 1}, "method": "Our DFT code. r²SCAN+rVV10 with PAW at 480 eV and a dipole correction, on two stoichiometric slabs that meet at one interface, in vacuum. A metal's slab is about 12 Å thick, and another's about 18 to 22 Å, or less in the densest crystals. The learned potential PET-MAD, with D3, thins the strained film, relaxes each slab's far face, and searches the placings of a few stored endings. It moves a magnetic metal, and some other magnets, only as a whole, and those thin as a usual metal does. For up to three pairs of endings, DFT then relaxes up to 6 Å on each side of the interface, with the rest of the film rigid, and the same atoms of each slab alone. The values are those of the pair with the highest work of separation less the cost of its two cuts, which is the potential's less what the bare slabs gain in DFT. Band edges are the unstrained bulk crystals' in HSE06, plus spin–orbit shifts from r²SCAN in VASP where an element is as heavy as Cu (in a magnet, only with Se, Br, Te or I). They are lined up by the atoms' potentials in each slab's middle, and followed to the interface along any field there. Where a metal's carriers enter r²SCAN's own bands, they are read just behind the relaxed atoms. The crystals were relaxed once beforehand in VASP's r²SCAN+rVV10, and PET-MAD ranked their faces.", "check_against_measurements": {"summary": "The barriers were compared with published measurements on 249 pairs, whatever face was measured and with a pair's two barriers related by its measured gap, and were 0.45 eV off for electrons and 0.53 for holes (root mean square), with the largest misses on wide gaps. Their differences between two substrates under one metal beat predicting none, though for electrons only narrowly without the gaps of over 5 eV, but those between two metals on one substrate didn't: they were 0.44 eV off against 0.38, though 70% of those measured at 0.2 eV or more had the right sign. The works were compared with those of 62 pairs, mostly from liquid drops on ceramics or glass and then raised by 28% (the median by which the solid metals' calculated surface energies exceed their liquids' measured surface tensions), and were 0.76 J/m² too high on average, most of all on nitrides, SiC and diamond, and their differences were worse than predicting none (1.04 against 0.54 J/m²). The dipole is unchecked. Where two metals' barriers were calculated to differ by 0.65 eV or more, the measured difference was typically a third of that, so a ranking of metals is the calculation's, and may not hold in real contacts. The 25 electron barriers that were calculated at 0.6 eV or less, with 1.5 eV or more for holes, were 0.5 eV too low on average. About a fifth of the library was added after this comparison: most of its magnets, ordered alloys and semimetals, every crystal of over 24 atoms, and those with Pr, Nd or a noble gas. Eleven electron barriers with those metals, seven of them Cr's, were then 0.77 eV off, or 0.43 without Cr on BN, which was 2.2 eV too low. Three more were stopped unfinished.", "properties": {"electron barrier": {"bar": "missed, with an error in a change of substrate of 0.63 eV, against a bar of 0.40 and 1.31 for predicting no change", "least_change_taken_as_resolved": "0.65 eV"}, "hole barrier": {"bar": "missed, with an error in a change of substrate of 0.80 eV, against a bar of 0.40 and 1.71 for predicting no change", "least_change_taken_as_resolved": "0.8 eV"}}, "failed": {"a barrier's change between two metals on one substrate": "an error of 0.44 eV, against a bar of 0.40 and 0.38 for predicting no change", "work of separation": "an error in a change of 1.04 J/m², against a bar of 0.45 and 0.54 for predicting no change"}}, "known_limit": "Against measurements of liquid metals on crystals with a gap, this method's works of separation did worse than predicting no change. They are those of ideal, clean faces, and can be many times the measured ones, above all on diamond, SiC and nitrides. Our DFT code often warns that a k-mesh, which is shifted off Γ, lacks the crystal's symmetry. For 107 bulk crystals with that warning, the HSE06 gaps were within 0.1 eV of VASP's. Its effect on the slabs is untested.", "no_result": "In the learned potential PET-MAD the two crystals' atoms mix at once, so the search found no abrupt interface.", "run_times": ["r²SCAN+rVV10 potentials and edges of a bulk crystal in our DFT code (3 atoms): 4 s on 16 vCPUs (AMD EPYC).", "HSE06 band edges of a bulk crystal in our DFT code (3 atoms): 5 s on 16 vCPUs (AMD EPYC)."]}